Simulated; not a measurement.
{"formula": "Cs2ThAt6", "space_group": "Fm-3m", "property": "relaxed structure and formation energy", "method": {"name": "r²SCAN+rVV10", "program": "our DFT code", "known_error": "On compounds with a large volume per atom in our tests, it missed measured formation enthalpies by 0.06 eV per atom and volumes by 1.7% on average."}, "notes": ["A learned potential took the relaxation's first steps, and DFT finished it. No distortion of lower symmetry was looked for, except any that an order of spins or orbitals brings, so the crystal may be unstable against one.", "The values with spin–orbit coupling rest on a further run, with no atom moved. All the others leave it out. In our tests on ThN and ThTe, the coupling raised the formation energy by 0.01 eV per atom in our DFT code, but by 0.06 and 0.03 in VASP.", "The hull is built from a list of measured and predicted phases of these elements, in the same method. Most of those were relaxed by a learned potential and then loosely by DFT, which in a few left the potential's cell as it was.", "The formation energy is relative to bcc Cs, fcc Th and solid At₂ (a calculated form, as the solid has never been made).", "Nearly all the compounds of At from which the hull is built are copies of like elements' compounds, so a missing competing phase is likelier than usual.", "Spin–orbit coupling, left out unless a result names it, is strong in At. In our r²SCAN tests it raised four astatides' formation energies by 0.2 eV per At atom, lowered KAtF₄'s by as much, and narrowed the astatides' gaps by up to 0.9 eV.", "The gap in r²SCAN+rVV10 is typically 20 to 30% too narrow, by our tests.", "With spin–orbit coupling a gap in r²SCAN+rVV10 is usually too narrow, so it needn't be nearer the real one than the gap without."], "structure": {"cell": {"a": 12.225}, "sites": [["Cs", "8c", 0.25, 0.25, 0.25], ["Th", "4a", 0, 0, 0], ["At", "24e", 0.2577, 0, 0]], "relaxed_in": "r²SCAN+rVV10", "before_relaxation": {"source": "a guess, made by putting other elements into another crystal's structure, with its cell estimated from like compounds, by learned potentials and a fit to DFT's volumes", "space_group": "Fm-3m", "cell": {"a": 12.175}, "sites": [["Cs", "8c", 0.25, 0.25, 0.25], ["Th", "4a", 0, 0, 0], ["At", "24e", 0.2605, 0, 0]]}}, "values": {"formation_energy_eV_per_atom": -1.384, "energy_above_hull_meV_per_atom": 0, "band_gap_eV": 2.98, "gap_is_direct": true, "least_direct_gap_eV": 2.98, "density_g_per_cm3": 6.39, "volume_Å3_per_atom": 50.75, "magnetic_order": "none", "formation_energy_with_spin_orbit_eV_per_atom": -1.266, "band_gap_with_spin_orbit_eV": 2.37, "least_direct_gap_with_spin_orbit_eV": 2.37, "dimensions_of_bonding": 3, "is_polar": false, "nearest_neighbours_Å": {"Th–At": 3.15, "Cs–At": 4.32}, "neighbours": {"Cs": "12 At at 4.32 Å [CsAt₁₂ cuboctahedron]", "Th": "6 At at 3.15 Å [ThAt₆ octahedron]", "At": "1 Th at 3.15 Å and 4 Cs at 4.32 Å"}, "lowest_mixture_of_other_formulas": [{"formula": "ThAt4", "space_group": "P2_1/c", "share_of_atoms": 0.556, "formation_energy_eV_per_atom": -1.104, "structure_is_by_analogy": true}, {"formula": "CsAt", "space_group": "Pm-3m", "share_of_atoms": 0.444, "formation_energy_eV_per_atom": -1.614, "structure_is_by_analogy": true}], "energy_above_that_mixture_meV_per_atom": -53}, "notes_on_the_results": {"notes": ["Another structure of this formula, one built by analogy with a form of Cs₂ThCl₆, in space group P-3m1, lies 11 meV per atom above the crystal.", "The relaxed crystal is itself among the listed phases, one built by analogy with a form of Cs₂ThI₆.", "Astatine and thorium have no stable isotopes, so this crystal is radioactive.", "No moments survive from a start with parallel spins.", "The band gap is direct, at Γ."]}, "run_times": {"relaxation_and_ground_state": ["The learned potential PET-MAD, first guess at the structure, which DFT may not use (9 atoms): 11 s on 4 vCPUs (AMD EPYC).", "Our DFT code, r²SCAN+rVV10 single point, 2 runs (9 atoms): 22 s (16 k-points) and 51 s (3×3×3 k-mesh, spin-polarised) on 4 vCPUs (Intel Xeon).", "Our DFT code, r²SCAN+rVV10 relaxation (9 atoms, 3×3×3 k-mesh, 12 steps): 2.0 min on 4 vCPUs (AMD EPYC).", "Our DFT code, r²SCAN+rVV10 relaxation (9 atoms, 5×5×5 k-mesh, 2 steps): 18 s on 16 vCPUs (Intel Xeon).", "Our DFT code, r²SCAN+rVV10 single point with band energies, 2 runs (9 atoms, 3×3×3 k-mesh): 13 s (bands at 2 k-points) and 19 s (bands at 22 k-points) on 4 vCPUs (AMD EPYC).", "Our DFT code, r²SCAN+rVV10+SOC single point with band energies, 2 runs (9 atoms, 16 k-points): 67 s (bands at 6 k-points) and 2.5 min (with a search for the band edges over many further k-points) on 16 vCPUs (Intel Xeon).", "Together these used 78 vCPU-minutes."]}}